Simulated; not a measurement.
{"formula": "Cs2Ac2Ti3O10", "space_group": "I4/mmm", "property": "Bader charges", "method": {"name": "r²SCAN, with Bader's analysis of the density", "program": "our DFT code", "known_error": "In our tests on over 100 crystals, our DFT code's and VASP's mean charges of an element differed by 0.01 e in the median, and by about 0.3 e at most, in perchlorates, where our DFT code's match a calculation with all the electrons."}, "notes": ["Sites are numbered by element in the order of the structure's list, and are given only where an element's atoms differ by 0.05 e or more.", "A Bader charge is not an oxidation state: in a salt it's usually smaller, and in an alloy it also counts how the atoms share the space.", "Our own script averages the atoms' charges, and gives any maximum of the density on a bond between two like atoms of a non-metal or metalloid to those atoms.", "The values leave out spin–orbit coupling.", "The remaining notes are on the crystal's structure and ground state.", "The gap in r²SCAN is typically 20 to 30% too narrow, by our tests."], "structure": {"cell": {"a": 3.961, "c": 32.375}, "sites": [["Cs", "4e", 0, 0, 0.295], ["Ac", "4e", 0, 0, 0.4337], ["Ti", "2a", 0, 0, 0], ["Ti", "4e", 0, 0, 0.1304], ["O", "4c", 0, 0.5, 0], ["O", "4e", 0, 0, 0.0592], ["O", "4e", 0, 0, 0.184], ["O", "8g", 0, 0.5, 0.1192]], "relaxed_in": "r²SCAN", "starting_structure": "a guess, made by putting other elements into another crystal's structure, and relaxing or resizing it with learned potentials"}, "values": {"mean_charges_e": {"Cs": 0.84, "Ac": 2.29, "Ti": 2.29, "O": -1.32}, "charges_of_unlike_sites_e": {"O1": -1.35, "O2": -1.36, "O3": -1.19, "O4": -1.34}, "mean_basin_volumes_Å3": {"Cs": 31.7, "Ac": 19.7, "Ti": 7.0, "O": 13.0}}, "ground_state": {"method": "r²SCAN", "program": "our DFT code", "energy_above_hull_meV_per_atom": 0, "magnetic_order": "none"}, "run_times": {"this_property": ["Our DFT code, r²SCAN single point with Bader charges (17 atoms, 200 k-points): 40 s on 4 vCPUs (Intel Xeon)."]}}